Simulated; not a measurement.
{"series": "Diffusion of In in place of Ni, with one Ni vacancy, along grain boundaries of NiSi (MnP type)", "what_changes": "the boundary", "about": "These values are gathered from the members' own records, and the series may have further members that aren't given here. A pair of members is compared in the methods that have both. The methods disagree on it if two put it in opposite orders, each by more than any stated margin, and it's otherwise too close to tell if one is within that margin. Signs are counted likewise. A percentage is null where the mean size is within the margin. Agreement between methods doesn't show that they're right.", "quantities": [{"quantity": "migration barrier in the easiest direction, in eV", "methods_and_checks": ["r²SCAN forms and saddles in the DFT code, from a learned potential's search, with the other methods as single points on those structures, scaled to their own lattices. They're at 0 K, with one defect in a small periodic cell. Each migration barrier counts from the lowest state in its own cell, so a boundary that binds the mover can have a higher one than the crystal and still carry more. A migration barrier leaves out the cost of forming the defect. Antisites weren't sought beside a guest, while one of the host's own defects stands for any small group that was found with that atom less or more. Too few measurements could be compared to pass or fail our migration barriers in conducting compounds. The mean error of r²SCAN was 1.56 eV for 3 loosely measured activation energies of guests in films of TiN (205% of their size, with all of ours too high). Such measurements disagree widely, and a film may have open gaps between its grains."], "members": [{"member": "(011) twin boundary", "note": "At the boundary its lowest form is In on Si, Si on Ni and an empty site of Ni, which in r²SCAN is 0.02 eV under the lowest listed one with no antisite. In the perfect crystal its lowest form is In on Si, Si on Ni and an empty site of Ni, which in r²SCAN is 0.67 eV under the lowest listed one with no antisite. For In in place of Ni, with one Ni vacancy, at the boundary: in this narrow cell it can travel through its periodic image, by a closed row of displaced atoms or by leaving a part of itself behind, which is no lone defect's route. Such forms, and the hops whose proposed paths do so, were set aside. For In in place of Ni, with one Ni vacancy, at the boundary: its lowest form has an atom on another element's site, and might come apart. Such forms weren't sought systematically, so other cells may have one that was missed. For In in place of Ni, with one Ni vacancy, at the boundary: its route along [100] passes a form with an atom on another element's site, and such routes weren't sought systematically.", "r²SCAN": 1.84, "PBEsol": 1.79, "RPBE": 1.58}, {"member": "(110) twin boundary", "note": "At the boundary its lowest form is Si on Ni and an empty site of Ni, which in r²SCAN is 0.52 eV under the lowest listed one with no antisite. In the perfect crystal its lowest form is In on Si, Si on Ni and an empty site of Ni, which in r²SCAN is 0.67 eV under the lowest listed one with no antisite. For In in place of Ni, with one Ni vacancy, at the boundary: in this narrow cell it can travel through its periodic image, by a closed row of displaced atoms or by leaving a part of itself behind, which is no lone defect's route. Such forms, and the hops whose proposed paths do so, were set aside. For In in place of Ni, with one Ni vacancy, at the boundary: its lowest form has an atom on another element's site, and might come apart. Such forms weren't sought systematically, so other cells may have one that was missed. In r²SCAN, at the relaxations' settings, it lies 0.19 eV under the lowest relaxed form with none, from which its barriers would be that much lower. For In in place of Ni, with one Ni vacancy, at the boundary: its route along [1-10] passes a form with an atom on another element's site, and such routes weren't sought systematically.", "r²SCAN": 2.5, "PBEsol": 2.37, "RPBE": 2.16}], "agreement": {"margin": 0.05, "all methods": {"on_each_member's_sign": {"agree": 2, "disagree": 0}, "on_each_pair's_order": {"agree": 1, "disagree": 0}}, "PBEsol against r²SCAN": {"on_each_member's_sign": {"agree": 2, "disagree": 0}, "on_each_pair's_order": {"agree": 1, "disagree": 0}, "mean_difference": -0.09, "mean_absolute_difference_as_percent_of_the_mean_size": 4.1, "mean_absolute_difference_in_changes_between_members_as_percent_of_their_mean_size": 12.1}, "RPBE against r²SCAN": {"on_each_member's_sign": {"agree": 2, "disagree": 0}, "on_each_pair's_order": {"agree": 1, "disagree": 0}, "mean_difference": -0.3, "mean_absolute_difference_as_percent_of_the_mean_size": 13.8, "mean_absolute_difference_in_changes_between_members_as_percent_of_their_mean_size": 12.1}}}, {"quantity": "segregation energy of the lowest state, in eV (negative where it's bound)", "methods_and_checks": ["r²SCAN forms and saddles in the DFT code, from a learned potential's search, with the other methods as single points on those structures, scaled to their own lattices. They're at 0 K, with one defect in a small periodic cell. Each migration barrier counts from the lowest state in its own cell, so a boundary that binds the mover can have a higher one than the crystal and still carry more. A migration barrier leaves out the cost of forming the defect. Antisites weren't sought beside a guest, while one of the host's own defects stands for any small group that was found with that atom less or more. Too few measurements could be compared to pass or fail our migration barriers in conducting compounds. The mean error of r²SCAN was 1.56 eV for 3 loosely measured activation energies of guests in films of TiN (205% of their size, with all of ours too high). Such measurements disagree widely, and a film may have open gaps between its grains. "], "members": [{"member": "(011) twin boundary", "note": "At the boundary its lowest form is In on Si, Si on Ni and an empty site of Ni, which in r²SCAN is 0.02 eV under the lowest listed one with no antisite. In the perfect crystal its lowest form is In on Si, Si on Ni and an empty site of Ni, which in r²SCAN is 0.67 eV under the lowest listed one with no antisite. For In in place of Ni, with one Ni vacancy, at the boundary: in this narrow cell it can travel through its periodic image, by a closed row of displaced atoms or by leaving a part of itself behind, which is no lone defect's route. Such forms, and the hops whose proposed paths do so, were set aside. For In in place of Ni, with one Ni vacancy, at the boundary: its lowest form has an atom on another element's site, and might come apart. Such forms weren't sought systematically, so other cells may have one that was missed. For In in place of Ni, with one Ni vacancy, at the boundary: its route along [100] passes a form with an atom on another element's site, and such routes weren't sought systematically. For In in place of Ni, with one Ni vacancy, in the perfect crystal: its lowest form has an atom on another element's site, and might come apart. Such forms weren't sought systematically, so other cells may have one that was missed. In r²SCAN, at the relaxations' settings, it lies 0.32 eV under the lowest relaxed form with none, from which its barriers would be that much lower. For In in place of Ni, with one Ni vacancy, in the perfect crystal: its route in any direction passes a form with an atom on another element's site, and such routes weren't sought systematically.", "r²SCAN": -0.72, "PBEsol": -0.67, "RPBE": -0.6}, {"member": "(110) twin boundary", "note": "At the boundary its lowest form is Si on Ni and an empty site of Ni, which in r²SCAN is 0.52 eV under the lowest listed one with no antisite. In the perfect crystal its lowest form is In on Si, Si on Ni and an empty site of Ni, which in r²SCAN is 0.67 eV under the lowest listed one with no antisite. For In in place of Ni, with one Ni vacancy, at the boundary: in this narrow cell it can travel through its periodic image, by a closed row of displaced atoms or by leaving a part of itself behind, which is no lone defect's route. Such forms, and the hops whose proposed paths do so, were set aside. For In in place of Ni, with one Ni vacancy, at the boundary: its lowest form has an atom on another element's site, and might come apart. Such forms weren't sought systematically, so other cells may have one that was missed. In r²SCAN, at the relaxations' settings, it lies 0.19 eV under the lowest relaxed form with none, from which its barriers would be that much lower. For In in place of Ni, with one Ni vacancy, at the boundary: its route along [1-10] passes a form with an atom on another element's site, and such routes weren't sought systematically. For In in place of Ni, with one Ni vacancy, in the perfect crystal: its lowest form has an atom on another element's site, and might come apart. Such forms weren't sought systematically, so other cells may have one that was missed. In r²SCAN, at the relaxations' settings, it lies 0.32 eV under the lowest relaxed form with none, from which its barriers would be that much lower. For In in place of Ni, with one Ni vacancy, in the perfect crystal: its route in any direction passes a form with an atom on another element's site, and such routes weren't sought systematically.", "r²SCAN": -1.22, "PBEsol": -1.15, "RPBE": -1.09}], "agreement": {"margin": 0.05, "all methods": {"on_each_member's_sign": {"agree": 2, "disagree": 0}, "on_each_pair's_order": {"agree": 1, "disagree": 0}}, "PBEsol against r²SCAN": {"on_each_member's_sign": {"agree": 2, "disagree": 0}, "on_each_pair's_order": {"agree": 1, "disagree": 0}, "mean_difference": 0.06, "mean_absolute_difference_as_percent_of_the_mean_size": 6.2, "mean_absolute_difference_in_changes_between_members_as_percent_of_their_mean_size": 4.0}, "RPBE against r²SCAN": {"on_each_member's_sign": {"agree": 2, "disagree": 0}, "on_each_pair's_order": {"agree": 1, "disagree": 0}, "mean_difference": 0.125, "mean_absolute_difference_as_percent_of_the_mean_size": 12.9, "mean_absolute_difference_in_changes_between_members_as_percent_of_their_mean_size": 2.0}}}, {"quantity": "migration barrier in the easiest direction less the perfect crystal's, in eV", "methods_and_checks": ["r²SCAN forms and saddles in the DFT code, from a learned potential's search, with the other methods as single points on those structures, scaled to their own lattices. They're at 0 K, with one defect in a small periodic cell. Each migration barrier counts from the lowest state in its own cell, so a boundary that binds the mover can have a higher one than the crystal and still carry more. A migration barrier leaves out the cost of forming the defect. Antisites weren't sought beside a guest, while one of the host's own defects stands for any small group that was found with that atom less or more. Too few measurements could be compared to pass or fail our migration barriers in conducting compounds. The mean error of r²SCAN was 1.56 eV for 3 loosely measured activation energies of guests in films of TiN (205% of their size, with all of ours too high). Such measurements disagree widely, and a film may have open gaps between its grains."], "members": [{"member": "(011) twin boundary", "note": "At the boundary its lowest form is In on Si, Si on Ni and an empty site of Ni, which in r²SCAN is 0.02 eV under the lowest listed one with no antisite. In the perfect crystal its lowest form is In on Si, Si on Ni and an empty site of Ni, which in r²SCAN is 0.67 eV under the lowest listed one with no antisite. For In in place of Ni, with one Ni vacancy, at the boundary: in this narrow cell it can travel through its periodic image, by a closed row of displaced atoms or by leaving a part of itself behind, which is no lone defect's route. Such forms, and the hops whose proposed paths do so, were set aside. For In in place of Ni, with one Ni vacancy, at the boundary: its lowest form has an atom on another element's site, and might come apart. Such forms weren't sought systematically, so other cells may have one that was missed. For In in place of Ni, with one Ni vacancy, at the boundary: its route along [100] passes a form with an atom on another element's site, and such routes weren't sought systematically. For In in place of Ni, with one Ni vacancy, in the perfect crystal: its lowest form has an atom on another element's site, and might come apart. Such forms weren't sought systematically, so other cells may have one that was missed. In r²SCAN, at the relaxations' settings, it lies 0.32 eV under the lowest relaxed form with none, from which its barriers would be that much lower. For In in place of Ni, with one Ni vacancy, in the perfect crystal: its route in any direction passes a form with an atom on another element's site, and such routes weren't sought systematically.", "r²SCAN": -0.63, "PBEsol": -0.66, "RPBE": -0.68}, {"member": "(110) twin boundary", "note": "At the boundary its lowest form is Si on Ni and an empty site of Ni, which in r²SCAN is 0.52 eV under the lowest listed one with no antisite. In the perfect crystal its lowest form is In on Si, Si on Ni and an empty site of Ni, which in r²SCAN is 0.67 eV under the lowest listed one with no antisite. For In in place of Ni, with one Ni vacancy, at the boundary: in this narrow cell it can travel through its periodic image, by a closed row of displaced atoms or by leaving a part of itself behind, which is no lone defect's route. Such forms, and the hops whose proposed paths do so, were set aside. For In in place of Ni, with one Ni vacancy, at the boundary: its lowest form has an atom on another element's site, and might come apart. Such forms weren't sought systematically, so other cells may have one that was missed. In r²SCAN, at the relaxations' settings, it lies 0.19 eV under the lowest relaxed form with none, from which its barriers would be that much lower. For In in place of Ni, with one Ni vacancy, at the boundary: its route along [1-10] passes a form with an atom on another element's site, and such routes weren't sought systematically. For In in place of Ni, with one Ni vacancy, in the perfect crystal: its lowest form has an atom on another element's site, and might come apart. Such forms weren't sought systematically, so other cells may have one that was missed. In r²SCAN, at the relaxations' settings, it lies 0.32 eV under the lowest relaxed form with none, from which its barriers would be that much lower. For In in place of Ni, with one Ni vacancy, in the perfect crystal: its route in any direction passes a form with an atom on another element's site, and such routes weren't sought systematically.", "r²SCAN": 0.02, "PBEsol": -0.07, "RPBE": -0.11}], "agreement": {"margin": 0.05, "all methods": {"on_each_member's_sign": {"agree": 1, "disagree": 0, "too_close_to_tell": 1}, "on_each_pair's_order": {"agree": 1, "disagree": 0}}, "PBEsol against r²SCAN": {"on_each_member's_sign": {"agree": 1, "disagree": 0, "too_close_to_tell": 1}, "on_each_pair's_order": {"agree": 1, "disagree": 0}, "mean_difference": -0.06, "mean_absolute_difference_as_percent_of_the_mean_size": 18.5, "mean_absolute_difference_in_changes_between_members_as_percent_of_their_mean_size": 9.2}, "RPBE against r²SCAN": {"on_each_member's_sign": {"agree": 1, "disagree": 0, "too_close_to_tell": 1}, "on_each_pair's_order": {"agree": 1, "disagree": 0}, "mean_difference": -0.09, "mean_absolute_difference_as_percent_of_the_mean_size": 27.7, "mean_absolute_difference_in_changes_between_members_as_percent_of_their_mean_size": 12.3}}}, {"quantity": "activation energy of that mover's dilute flux in the easiest direction less the perfect crystal's, in eV (with the segregation energy counted)", "methods_and_checks": ["r²SCAN forms and saddles in the DFT code, from a learned potential's search, with the other methods as single points on those structures, scaled to their own lattices. They're at 0 K, with one defect in a small periodic cell. Each migration barrier counts from the lowest state in its own cell, so a boundary that binds the mover can have a higher one than the crystal and still carry more. A migration barrier leaves out the cost of forming the defect. Antisites weren't sought beside a guest, while one of the host's own defects stands for any small group that was found with that atom less or more. Too few measurements could be compared to pass or fail our migration barriers in conducting compounds. The mean error of r²SCAN was 1.56 eV for 3 loosely measured activation energies of guests in films of TiN (205% of their size, with all of ours too high). Such measurements disagree widely, and a film may have open gaps between its grains. "], "members": [{"member": "(011) twin boundary", "note": "At the boundary its lowest form is In on Si, Si on Ni and an empty site of Ni, which in r²SCAN is 0.02 eV under the lowest listed one with no antisite. In the perfect crystal its lowest form is In on Si, Si on Ni and an empty site of Ni, which in r²SCAN is 0.67 eV under the lowest listed one with no antisite. For In in place of Ni, with one Ni vacancy, at the boundary: in this narrow cell it can travel through its periodic image, by a closed row of displaced atoms or by leaving a part of itself behind, which is no lone defect's route. Such forms, and the hops whose proposed paths do so, were set aside. For In in place of Ni, with one Ni vacancy, at the boundary: its lowest form has an atom on another element's site, and might come apart. Such forms weren't sought systematically, so other cells may have one that was missed. For In in place of Ni, with one Ni vacancy, at the boundary: its route along [100] passes a form with an atom on another element's site, and such routes weren't sought systematically. For In in place of Ni, with one Ni vacancy, in the perfect crystal: its lowest form has an atom on another element's site, and might come apart. Such forms weren't sought systematically, so other cells may have one that was missed. In r²SCAN, at the relaxations' settings, it lies 0.32 eV under the lowest relaxed form with none, from which its barriers would be that much lower. For In in place of Ni, with one Ni vacancy, in the perfect crystal: its route in any direction passes a form with an atom on another element's site, and such routes weren't sought systematically.", "r²SCAN": -1.35, "PBEsol": -1.33, "RPBE": -1.28}, {"member": "(110) twin boundary", "note": "At the boundary its lowest form is Si on Ni and an empty site of Ni, which in r²SCAN is 0.52 eV under the lowest listed one with no antisite. In the perfect crystal its lowest form is In on Si, Si on Ni and an empty site of Ni, which in r²SCAN is 0.67 eV under the lowest listed one with no antisite. For In in place of Ni, with one Ni vacancy, at the boundary: in this narrow cell it can travel through its periodic image, by a closed row of displaced atoms or by leaving a part of itself behind, which is no lone defect's route. Such forms, and the hops whose proposed paths do so, were set aside. For In in place of Ni, with one Ni vacancy, at the boundary: its lowest form has an atom on another element's site, and might come apart. Such forms weren't sought systematically, so other cells may have one that was missed. In r²SCAN, at the relaxations' settings, it lies 0.19 eV under the lowest relaxed form with none, from which its barriers would be that much lower. For In in place of Ni, with one Ni vacancy, at the boundary: its route along [1-10] passes a form with an atom on another element's site, and such routes weren't sought systematically. For In in place of Ni, with one Ni vacancy, in the perfect crystal: its lowest form has an atom on another element's site, and might come apart. Such forms weren't sought systematically, so other cells may have one that was missed. In r²SCAN, at the relaxations' settings, it lies 0.32 eV under the lowest relaxed form with none, from which its barriers would be that much lower. For In in place of Ni, with one Ni vacancy, in the perfect crystal: its route in any direction passes a form with an atom on another element's site, and such routes weren't sought systematically.", "r²SCAN": -1.19, "PBEsol": -1.22, "RPBE": -1.2}], "agreement": {"margin": 0.05, "all methods": {"on_each_member's_sign": {"agree": 2, "disagree": 0}, "on_each_pair's_order": {"agree": 1, "disagree": 0}}, "PBEsol against r²SCAN": {"on_each_member's_sign": {"agree": 2, "disagree": 0}, "on_each_pair's_order": {"agree": 1, "disagree": 0}, "mean_difference": -0.005, "mean_absolute_difference_as_percent_of_the_mean_size": 2.0, "mean_absolute_difference_in_changes_between_members_as_percent_of_their_mean_size": 31.2}, "RPBE against r²SCAN": {"on_each_member's_sign": {"agree": 2, "disagree": 0}, "on_each_pair's_order": {"agree": 1, "disagree": 0}, "mean_difference": 0.03, "mean_absolute_difference_as_percent_of_the_mean_size": 3.1, "mean_absolute_difference_in_changes_between_members_as_percent_of_their_mean_size": 50.0}}}]}